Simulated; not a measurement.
{"film": "amorphous In–Ga–Zn oxide (In:Ga:Zn = 1:1:2)", "defect": "one added Cl", "series": "Added Cl atoms in amorphous In–Ga–Zn oxide (In:Ga:Zn = 1:1:2), from site to site", "method": "Plane-wave PAW DFT in our DFT code, at the one k-point (¼, ¼, ¼) and at the film's own fixed lattice. r²SCAN found the structures, with the middle of a smooth cutoff at 330 eV in the searches and then at 540 eV. HSE06, DD-PBE0 and HISS are single points at those structures, at 510 eV. DD-PBE0 has 1/ε∞ = 0.28 of exact exchange, by the film's calculated ε∞, and HISS is a double range-separated hybrid. An even number of electrons was relaxed without spin, and then tested for a lower magnetic state in r²SCAN, but not in the hybrids. \"HSE06, relaxed\" is no single point, but has each structure converged again in HSE06. At each charge DFT relaxed starting structures about the site. Where a first round of those gave a form of the wanted sort, with an even number of electrons, a learned potential proposed more. The lowest form of that sort was taken, which needn't be the lowest in the cell. Where hops were searched, it then settled, step by step, into any lower minimum that it reaches with its charge kept, either over less than 0.2 eV or, if that minimum is no hop away, by a way no higher than its lowest hop. The film wasn't annealed about it. Only the ion Cl⁻ was searched, between the film's atoms or in the place of an O that it pushes out. The first starts lay within about 3.5 Å of the chosen O, and were followed wherever they relaxed to. A hop moves the defect by over 1.5 Å, or changes which anions are bonded to each other. It keeps its charge all the way, and in r²SCAN has a barrier back of at least 0.15 eV. Ways on which the charge leaves for a band weren't aimed at, and don't count. A move of under 2.5 Å counts only if the ion both loses a metal and gains one. Changing places with an O was hardly searched. A hop may only cross the void that it's in, and leaving that can take several times as much, so the lowest doesn't show how mobile it is. A hop's barrier is r²SCAN's highest saddle over the start, with no zero-point energy or correction for images. Where it has several, those within 0.1 eV of that one were tested too, and some lower ones, as where its prefactor is large. Its rate adds the waiting time over any of them that lengthens the wait by a quarter or more in some method. An untested one may still be the slowest. A rate is along that one way, and counts no time in any minimum but the start. A hop's end may fall further. A single hop may be undone, so these aren't the activation energies of diffusion. Climbing-image nudged elastic bands (NEBs) ran towards the likeliest neighbouring minima. A saddle was sought at each hump, and any that converged was relaxed down both sides, until saddles, or NEBs with no hump, joined the two ends, or a few rounds had run. The lowest hops found are given, with each sort of end in turn. Rates are from harmonic transition-state theory with quantum modes and no thermal expansion, times Skodje and Truhlar's tunnelling factor for a parabolic barrier. A prefactor is one saddle's rate divided by exp(−barrier/kT), so it includes the zero-point energy, which the barrier leaves out. Every method's rate has r²SCAN's prefactor, in which any other mode within 15 cm⁻¹ of zero counts as 15. The modes are the whole cell's, at the lower cutoff. Structures and charges are r²SCAN's. A way that was still unjoined after a few rounds of NEBs was dropped, unless those put it under every joined hop, in which case more were run. In, Ga and Zn count as bonded to O, F or N within 2.65, 2.35 and 2.5 Å, and to Cl within 0.35 more. Two anions are bonded within 2.1 Å, or 2.3 with Cl. A metal's count of O leaves out an added O₂. Its bond to O is broken or made if it passes that length by 0.15 Å on both sides.", "film's_making": "The film is modelled by 8 cubic, periodic and stoichiometric cells of 162 atoms, with no surface and no hydrogen of their own. A learned potential cooled each from a melt, at 30 K/ps from 1,900 to 700 K, at no pressure. Most compositions were cooled more slowly, but those like this one then tend to crystallise. r²SCAN relaxed the cells to zero pressure, though a cube keeps a shear stress of about 1 GPa, and aged them: it put a vacancy (neutral, and +2) or a proton at each O, or a hydride beside each metal atom, relaxed, undid that and relaxed again, and kept any form that was over 0.04 eV lower with no O–O or metal–metal bond. A wider search can still find lower ones. A sputtered or ALD film isn't made so, and its structure may differ.", "known_errors": "At 14 sites of seven such defects in two compositions, r²SCAN's search was repeated with about twice the starts and paths. Two, of F and Cl in an O's place, found lower starts and hadn't ended. Of the others' 14 lowest barriers, eight stayed within 0.05 eV, and six fell, by 3 to 23%, so a lower hop is often missed. Converged again in cells four times as large, in r²SCAN at the lower cutoff, 13 barriers moved by 0.06 eV (root mean square; 4% of their mean), and one of them by about 20%. Another, which moves 26 atoms, didn't converge there. At the same structures, 94 r²SCAN barriers, none of them O₂'s, differed in VASP by 0.05 eV (root mean square; 4% of their mean), and the oxide ion's by 9%. Against the RPA at the same structures, 131 barriers of F, Cl, N₂ and the oxide ion differed by 8% in r²SCAN, 4% in HSE06, 5% in DD-PBE0 and 14% in HISS (root mean squares, over their mean of 1.3 eV). These defects' prefactors weren't tested, and nor was the harmonic approximation.", "lab_check": "We know of no measured barrier or rate that is surely this defect's, so these values are unchecked.", "cell": {"atoms": "In18 Ga18 Zn36 O90", "side_Å": 12.73, "film's_density_g/cm³": 5.67}, "site": "cell 8, site 133, an O that was chosen at random, apart from its cell's others", "charges": [{"charge": "−1", "start": {"it_is": "a chloride ion", "its_anions": [{"atom": "Cl", "its_metals_(and_how_many_O_each_has)": "Zn at 2.25 Å (3 O), Zn at 2.37 Å (3 O), Zn at 2.55 Å (4 O)", "Bader_charge_e": -0.65}]}, "search": "21 relaxations at neighbouring places, 36 NEBs and 31 saddles, some of which may be the same", "hops": [{"hop": "Cl moves to another place", "its_move_Å": 4.59, "its_metals": {"kept": "none", "lost": "Zn3", "gained": "Zn4"}, "saddles_on_the_way": 1, "film's_change": {"furthest_move": "Cl by 4.59 Å", "move_over_0.5_Å": "1 Cl, 5 O, 3 Zn and 1 In", "bonds_broken": "1 In–O and 4 Zn–O", "bonds_made": "1 In–O and 3 Zn–O"}, "saddle": {"its_unstable_mode_moves_most": "Cl", "its_anions": [{"atom": "Cl", "its_metals_(and_how_many_O_each_has)": "Zn at 2.31 Å (3 O), Zn at 2.34 Å (4 O), Zn at 2.62 Å (4 O)", "Bader_charge_e": -0.67}], "atoms_within_3.5_Å_of_the_moving_Cl_xyz": "Cl 0.00 0.00 0.00; Zn 1.79 1.00 -1.07; Zn -1.81 -0.19 1.47; Zn -0.52 -0.88 -2.41; O -0.21 0.23 2.71; O 0.56 0.81 -2.55; O 0.15 -2.41 -1.41; Ga -0.41 -2.83 0.31; O 1.54 2.41 0.44; Zn 0.70 1.89 2.17; O -2.10 -2.04 0.63; Zn 0.87 -1.35 2.79; O -3.22 0.97 0.62; O 0.70 -2.88 1.73", "imaginary_wavenumber_cm⁻¹": 63}, "end": {"it_is": "a chloride ion", "its_anions": [{"atom": "Cl", "its_metals_(and_how_many_O_each_has)": "Zn at 2.23 Å (3 O), Zn at 2.47 Å (4 O), Zn at 2.61 Å (4 O), Zn at 2.76 Å (4 O)", "Bader_charge_e": -0.66}]}, "end_over_the_start_eV": {"r²SCAN": 1.41, "HSE06": 1.5, "DD-PBE0": 1.54, "HISS": 1.7, "HSE06, relaxed": 1.5}, "barrier_eV": {"r²SCAN": 1.84, "HSE06": 1.99, "DD-PBE0": 2.05, "HISS": 2.34, "HSE06, relaxed": 1.99}, "barrier's_range_across_methods": {"eV": 0.5, "percent_of_their_mean": 24}, "zero-point_change_eV": -0.11, "rates": {"100 °C": {"prefactor_THz": 480.0, "log10_of_the_rate_per_second": {"r²SCAN": -10.2, "HSE06": -12.2, "DD-PBE0": -13.0, "HISS": -16.9, "HSE06, relaxed": -12.1}, "range_in_decades": 6.7}, "250 °C": {"prefactor_THz": 310.0, "log10_of_the_rate_per_second": {"r²SCAN": -3.3, "HSE06": -4.7, "DD-PBE0": -5.3, "HISS": -8.0, "HSE06, relaxed": -4.6}, "range_in_decades": 4.8}, "400 °C": {"prefactor_THz": 250.0, "log10_of_the_rate_per_second": {"r²SCAN": 0.6, "HSE06": -0.5, "DD-PBE0": -1.0, "HISS": -3.1, "HSE06, relaxed": -0.5}, "range_in_decades": 3.7}}}, {"hop": "Cl moves to another place", "its_move_Å": 3.21, "its_metals": {"kept": "Zn", "lost": "Zn2", "gained": "GaZn"}, "saddles_on_the_way": 1, "film's_change": {"furthest_move": "Cl by 3.21 Å", "move_over_0.5_Å": "1 Cl, 5 O and 1 Zn", "bonds_broken": "1 In–O and 2 Zn–O", "bonds_made": "1 In–O, 1 Ga–O and 3 Zn–O"}, "saddle": {"its_unstable_mode_moves_most": "Cl", "its_anions": [{"atom": "Cl", "its_metals_(and_how_many_O_each_has)": "Zn at 2.15 Å (4 O), Ga at 2.36 Å (4 O), Ga at 2.59 Å (4 O), Zn at 2.65 Å (4 O)", "Bader_charge_e": -0.64}], "atoms_within_3.5_Å_of_the_moving_Cl_xyz": "Cl 0.00 0.00 0.00; Zn 0.75 -0.52 -1.94; Ga 0.17 1.70 1.62; Ga -2.50 -0.03 0.67; Zn -0.04 -1.63 2.08; O 0.52 0.16 2.61; O 0.42 -2.51 -0.97; O -1.74 1.56 1.46; O -1.86 -1.72 1.23; O 0.31 1.34 -2.53; O 1.34 2.58 0.21; O 2.65 0.25 -1.75; O -3.01 0.16 -1.10; Zn 1.84 2.15 -1.77", "imaginary_wavenumber_cm⁻¹": 87}, "end": {"it_is": "a chloride ion", "its_anions": [{"atom": "Cl", "its_metals_(and_how_many_O_each_has)": "Zn at 2.28 Å (3 O), Ga at 2.61 Å (4 O), Zn at 2.82 Å (4 O)", "Bader_charge_e": -0.69}]}, "end_over_the_start_eV": {"r²SCAN": 0.59, "HSE06": 0.68, "DD-PBE0": 0.74, "HISS": 1.01, "HSE06, relaxed": 0.68}, "barrier_eV": {"r²SCAN": 2.16, "HSE06": 2.23, "DD-PBE0": 2.29, "HISS": 2.53, "HSE06, relaxed": 2.23}, "barrier's_range_across_methods": {"eV": 0.37, "percent_of_their_mean": 16}, "zero-point_change_eV": -0.08, "rates": {"100 °C": {"prefactor_THz": 150.0, "log10_of_the_rate_per_second": {"r²SCAN": -15.0, "HSE06": -16.0, "DD-PBE0": -16.7, "HISS": -20.0, "HSE06, relaxed": -15.9}, "range_in_decades": 5.0}, "250 °C": {"prefactor_THz": 100.0, "log10_of_the_rate_per_second": {"r²SCAN": -6.8, "HSE06": -7.5, "DD-PBE0": -8.0, "HISS": -10.3, "HSE06, relaxed": -7.5}, "range_in_decades": 3.6}, "400 °C": {"prefactor_THz": 89.0, "log10_of_the_rate_per_second": {"r²SCAN": -2.2, "HSE06": -2.8, "DD-PBE0": -3.2, "HISS": -5.0, "HSE06, relaxed": -2.7}, "range_in_decades": 2.8}}}], "barriers_of_the_other_hops_that_were_found,_in_r²SCAN_at_the_lower_cutoff_eV": [2.44, 2.48, 2.79]}], "note_on_the_runs": "A run of rough relaxations has up to four, with the time of all and the steps of the longest.", "run_times": ["rough r²SCAN relaxations of a search, in our DFT code, 6 runs (163 atoms): 399 to 1,344 s each on 4 vCPUs (AMD EPYC, Intel Xeon).", "rough r²SCAN bands, with their saddles and descents, in our DFT code, 36 runs (163 atoms): 240 to 10,940 s each on 4 vCPUs (AMD EPYC, Intel Xeon).", "r²SCAN saddle search and single point, in our DFT code, 2 runs (163 atoms): 238 to 275 s each on 8 vCPUs (AMD EPYC, Intel Xeon).", "single points in HSE06, DD-PBE0, HISS, with the search for lower states, in our DFT code, 4 runs (163 atoms): 42 to 46 s each on one H100.", "HSE06 saddle search and single point, in our DFT code, 2 runs (163 atoms): 32 to 37 s each on one H100.", "r²SCAN relaxation and single point, in our DFT code, 2 runs (163 atoms): 229 to 502 s each on 8 vCPUs (Intel Xeon).", "HSE06 relaxation and single point, in our DFT code, 2 runs (163 atoms): 22 to 26 s each on one H100.", "the whole cell's rough r²SCAN force constants, by finite differences, in our DFT code, 3 runs (163 atoms): 177 to 192 s each on one H100."]}